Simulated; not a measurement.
{"formula": "Ba4Pd3NbO12", "space_group": "R-3m", "property": "plasma frequency and Fermi velocity", "method": {"name": "r²SCAN", "program": "The DFT code and BoltzTraP2 26.3.1", "known_error": "In our tests on 28 metals, its plasma frequencies missed the measured ones by 13% in the median and were mostly too high, most of all in the magnets Fe and FeSn, at 1.7 and 2.6 times the measured."}, "notes": ["BoltzTraP2 interpolated the bands from 598 irreducible k-points. The sums over the Fermi surface are at 300 K, without spin–orbit coupling. The plasma frequency is Drude's, unscreened. All electrons are taken to have one mean free path λ, which isn't calculated. Correlations that make electrons heavier are left out.", "These are the figures of the magnetic order that is given, and can change much with that order.", "The remaining notes are on the crystal's structure and ground state.", "Without a U, r²SCAN can turn an insulating oxide or halide with moments into a metal.", "r²SCAN can give a metal moments that are too large, or that the real one lacks, and can choose the wrong order."], "caution": "The crystal's structure or ground state is in some doubt; see the notes after the results.", "values": {"plasma_frequency_eV": 0.78, "rms_fermi_velocity_1e5_m_per_s": 1.41, "resistivity_times_mean_free_path_1e-16_ohm_m2": 124, "lowest_plasma_frequency_eV": 0.56, "highest_plasma_frequency_eV": 0.87, "resistivity_times_mean_free_path_along_best_axis_1e-16_ohm_m2": 106, "resistivity_times_mean_free_path_along_worst_axis_1e-16_ohm_m2": 186, "spin_polarisation_of_current_percent": 100}, "structure": {"cell": {"a": 5.772, "c": 29.357}, "sites": [["Ba", "6c", 0, 0, 0.2135], ["Ba", "6c", 0, 0, 0.3725], ["Pd", "3a", 0, 0, 0], ["Pd", "6c", 0, 0, 0.0903], ["Nb", "3b", 0, 0, 0.5], ["O", "18h", 0.1542, 0.8458, 0.956], ["O", "18h", 0.162, 0.838, 0.5385]], "relaxed_in": "r²SCAN", "starting_structure": "a guess, made by putting other elements into another crystal's structure, and relaxing or resizing it with learned potentials"}, "ground_state": {"method": "r²SCAN", "program": "dft", "energy_above_hull_meV_per_atom": 25, "magnetic_order": "ferromagnetic", "kind_of_order_is_decided_in_this_method": false}, "notes_on_the_results": {"notes": ["The plasma frequency is 0.87 eV in the ab plane and 0.56 along c, with a root mean square of 0.78.", "The resistivity times λ is 106 × 10⁻¹⁶ Ω m² in the ab plane and 186 along c, with a harmonic mean of 124.", "The mean plasma frequency is 0.78 eV for the majority spin and 0.00 eV for the minority spin, which add in squares. In these sums the two spins have 0.16 and 0.00 states per eV and atom. With one relaxation time, the current's spin polarisation is 100%, in favour of the majority spin.", "The remaining notes are on the crystal's structure and ground state.", "The magnetic order is undecided, since the lowest states are too close to rank with confidence.", "The Pd ions lie on a symmetry axis and, by a rough count from the net moment, may have their d level partly filled, and no run started from a Jahn–Teller distortion that alternates from ion to ion. So r²SCAN could have missed a gap that needs such a distortion, or an order of the orbitals or charges.", "The ground state's Fermi level lies about 0.2 eV above a gap of about 1.3 eV, with 1 electron between them for every 20 atoms."]}, "run_times": {"this_property": ["r²SCAN single point with band energies, 7 runs (20 atoms, 392 k-points, spin-polarised): from 23 s (bands at 35 k-points) to 77 s (bands at 320 k-points) on 16 vCPUs (AMD EPYC), summing to 5.8 min.", "BoltzTraP2, band interpolation and Boltzmann transport, 4 runs (20 atoms, 5 bands): from 3 s (35 irreducible k-points) to 4 s (598 irreducible k-points) on 4 vCPUs (AMD EPYC), summing to 13 s.", "Together these used 94 vCPU-minutes."]}}